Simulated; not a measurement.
{"subject": "Diffusion of the Ir interstitial along the Σ3 (111)[1-10] symmetric tilt boundary of IrAl (CsCl type)", "series": ["Interstitials diffusing along the Σ3 (111)[1-10] symmetric tilt boundary of IrAl (CsCl type), in which the moving element changes", "Diffusion of the Ir interstitial along grain boundaries of IrAl (CsCl type), in which the boundary changes"], "method": "Plane-wave PAW r²SCAN, at a cutoff of 570 eV, with no spin–orbit coupling, zero-point energy, tunnelling or entropy. The periodic cell has 128 sites and one defect, 8.5 Å from its images. Its size is fixed, as are the atoms at its second boundary, 14.5 Å away. The perfect crystal's cell has 128 sites, and meshes that are about as dense. The perfect crystal's lowest form was also relaxed in r²SCAN in a cell of 432 sites. That changes its lowest energy by -0.48 eV in r²SCAN, and the segregation energies count from there. PBEsol and RPBE take r²SCAN's change. The perfect crystal's barriers are still the smaller cell's. A learned potential proposed the defect's forms and the hops between them, some of several atoms at once, within about 4.5 Å of the boundary. An optimiser of ours then relaxed on r²SCAN's forces the forms that might be lowest, and the forms and saddles of the lowest routes, aiming at 0.03 eV/Å, on 6 k-points and with a Gaussian smearing of 0.25 eV. Those runs had no spin. Hops in which atoms pass from site to site in a ring round the cell, or that take an antisite about half its width from the rest of the defect, were left out. Each relaxed hop was traced from end to end, in steps that move no atom by more than about 1 Å, so a short one may have no points but its ends and its top. No frequencies were calculated. Each energy is a single point on 32 k-points, with a search for lower electronic states, extrapolated from a smearing of 0.15 eV. There the program solves a few k-points and interpolates to the rest, and the search's trials take a coarser mesh. The other methods are such single points on r²SCAN's deciding structures, on 32 k-points, scaled to their own volume of IrAl: PBEsol (330 eV, lengths × 0.9984) and RPBE (330 eV, lengths × 1.0128). Lengths, charges and moments are r²SCAN's. A route is a chain of hops that carries the defect on without end, at least partly along the named direction, and its migration barrier is its highest point over that defect's lowest form. Forms with Ir on the other element's site, beside an extra atom of that, were sought too, and a barrier counts from one if it's lowest. Hops to them weren't sought systematically, though any that turned up count, and that atom wasn't followed away. The clean boundary has the crystal's composition, and a strongly bound defect may mean that a real one doesn't. Each migration barrier counts from the lowest state in its own cell, so where the boundary binds the mover it can have a higher one than the crystal and still carry more.", "known_errors": "In random cases without a gap, a second search, twice as hard and on another potential, changed the easiest direction's value by 0.03 eV on average (2% of the mean value), and by over 0.1 eV in 4 of 32, and the other direction's by 0.02 eV on average (1% of the mean value), and by over 0.1 eV in 3 of 32. In tests, mostly of metals' grain boundaries, a new search in a cell of about twice the area changed the easiest direction's value by 0.15 eV on average (8% of the mean value), and by over 0.1 eV in 7 of 12, and the other direction's by 0.13 eV on average (6% of the mean value), and by over 0.1 eV in 3 of 11. One ordered boundary or interface at 0 K isn't a real one, which is more disordered and has many routes. Perfect IrAl is barely stable against vacancies, and in r²SCAN slightly unstable. ", "lab_check": "Too few measurements could be compared to pass or fail our migration barriers in conducting compounds. The mean error of r²SCAN was 1.56 eV for 3 loosely measured activation energies of guests in films of TiN (205% of their size, with all of ours too high). Such measurements disagree widely, and a film may have open gaps between its grains.", "clean_boundary": {"method": "r²SCAN", "crystal": "CsCl type", "sigma": 3, "disorientation_deg": 60.0, "energy_J_m2": 1.556, "excess_volume_A": 0.63, "work_of_separation_J_m2": 3.53, "roomiest_hole_radius_A": 2.11, "roomiest_hole_radius_in_the_bulk_A": 1.67, "repeat_in_coincidence_cells": 1, "found_by": "A search of 949 trials on interatomic potentials, ranked by the learned PET-MAD, varied the grains' slide, the boundary's number of atoms and its repeat, at the crystal's composition. r²SCAN relaxed the lowest candidates, and this is the lowest of those that ended soundly, or the simplest that ties with it."}, "in_the_perfect_crystal": [{"defect": "the Ir interstitial", "searched": {"PET-MAD": {"starts": 64, "forms": 1, "paths": 83}, "r²SCAN": {"forms": 1, "paths": 2}}, "forms": [{"form": "A", "atoms_between_sites": ["Ir", "Ir"], "Ir_atom_farthest_off_a_site": {"neighbours_A": {"Al": [2.23, 2.23], "Ir": [2.26]}, "next_atom_beyond_those_A": 2.52, "Voronoi_volume_A3": 12.3, "from_the_nearest_Ir_site_A": 1.13, "Bader_charge_e": -1.79}, "host_atoms_well_off_their_sites": 2, "over_the_lowest_form_eV": {"r²SCAN": 0.0}}], "main_hops": [{"hop": 1, "between_forms": ["A", "A"], "atoms_that_move_A": [["Ir", 1.4], ["Ir", 0.97], ["Ir", 0.97]], "Ir_at_the_top": {"neighbours_A": {"Al": [2.17, 2.17, 2.76, 2.76], "Ir": [2.32, 2.32, 2.73, 2.73]}, "next_atom_beyond_those_A": 3.34, "Voronoi_volume_A3": 12.5, "Bader_charge_e": -1.47}}], "lowest_route_in_any_direction": {"hops_in_a_repeat": 2, "repeat_A": 4.23, "highest_hop": 1}}], "at_the_boundary": [{"defect": "the Ir interstitial", "searched": {"PET-MAD": {"starts": 152, "forms": 7, "paths": 111}, "r²SCAN": {"forms": 7, "paths": 3, "further_tops_looked_at": 2}}, "forms": [{"form": "A", "atoms_between_sites": ["Ir"], "Ir_atom_farthest_off_a_site": {"height_A": 0.0, "neighbours_A": {"Al": [2.34, 2.34, 2.61, 2.61, 2.61], "Ir": [2.77, 2.77, 2.77, 2.77, 2.77, 2.77]}, "next_atom_beyond_those_A": 3.91, "Voronoi_volume_A3": 13.2, "from_the_nearest_Ir_site_A": 2.76, "Bader_charge_e": -2.1}, "host_atoms_well_off_their_sites": 1, "over_the_lowest_form_eV": {"r²SCAN": 0.0}}, {"form": "B", "antisites": ["Al on Ir"], "atoms_between_sites": ["Ir", "Ir"], "Ir_atom_farthest_off_a_site": {"height_A": 0.06, "neighbours_A": {"Al": [2.34, 2.36, 2.61, 2.62, 2.62, 2.64], "Ir": [2.74, 2.77, 2.81, 2.83, 2.87]}, "next_atom_beyond_those_A": 3.79, "Voronoi_volume_A3": 13.3, "from_the_nearest_Ir_site_A": 2.68, "Bader_charge_e": -2.4}, "host_atoms_well_off_their_sites": 3, "over_the_lowest_form_eV": {"r²SCAN": 1.56}}, {"form": "C", "atoms_between_sites": ["Ir", "Ir"], "Ir_atom_farthest_off_a_site": {"height_A": 0.01, "neighbours_A": {"Al": [2.33, 2.35, 2.54, 2.56, 2.61], "Ir": [2.71, 2.75, 2.78, 2.82, 2.87]}, "next_atom_beyond_those_A": 3.87, "Voronoi_volume_A3": 13.9, "from_the_nearest_Ir_site_A": 2.7, "Bader_charge_e": -2.18}, "host_atoms_well_off_their_sites": 2, "over_the_lowest_form_eV": {"r²SCAN": 1.58}}, {"form": "D", "antisites": ["Ir on Al"], "atoms_between_sites": ["Al"], "Ir_atom_farthest_off_a_site": {"height_A": 0.0, "neighbours_A": {"Al": [2.52, 3.05, 3.05, 3.05, 3.06], "Ir": [2.66, 2.66, 2.83, 2.84, 2.84, 2.84, 2.97, 2.98]}, "next_atom_beyond_those_A": 3.57, "Voronoi_volume_A3": 16.4, "from_the_nearest_Ir_site_A": 2.6}, "host_atoms_well_off_their_sites": 2, "over_the_lowest_form_eV": {"r²SCAN": 2.63}}, {"form": "E", "antisites": ["Al on Ir"], "atoms_between_sites": ["Ir", "Ir", "Ir"], "Ir_atom_farthest_off_a_site": {"height_A": 0.0, "neighbours_A": {"Al": [2.34, 2.36, 2.47, 2.56, 2.61, 2.62], "Ir": [2.79, 2.79, 2.85, 2.87]}, "next_atom_beyond_those_A": 3.88, "Voronoi_volume_A3": 13.6, "from_the_nearest_Ir_site_A": 2.74, "Bader_charge_e": -2.71}, "host_atoms_well_off_their_sites": 4, "over_the_lowest_form_eV": {"r²SCAN": 3.24}}, {"form": "F", "atoms_between_sites": ["Ir", "Ir", "Ir"], "Ir_atom_farthest_off_a_site": {"height_A": 0.0, "neighbours_A": {"Al": [2.39, 2.39, 2.54, 2.54], "Ir": [2.65, 2.65]}, "next_atom_beyond_those_A": 3.29, "Voronoi_volume_A3": 16.4, "from_the_nearest_Ir_site_A": 2.0, "Bader_charge_e": -1.56}, "host_atoms_well_off_their_sites": 3, "over_the_lowest_form_eV": {"r²SCAN": 3.61}}, {"form": "G", "antisites": ["Ir on Al"], "atoms_between_sites": ["Al"], "Ir_atom_farthest_off_a_site": {"height_A": 2.2, "neighbours_A": {"Al": [2.26, 2.94, 2.94, 2.94], "Ir": [2.62, 2.62, 2.62, 2.62, 2.62, 2.62, 2.63]}, "next_atom_beyond_those_A": 3.5, "Voronoi_volume_A3": 13.5, "from_the_nearest_Ir_site_A": 2.47}, "host_atoms_well_off_their_sites": 2, "over_the_lowest_form_eV": {"r²SCAN": 3.73}}], "main_hops": [{"hop": 1, "between_forms": ["C", "A"], "atoms_that_move_A": [["Ir", 2.87]], "Ir_at_the_top": {"height_A": 0.56, "neighbours_A": {"Al": [2.32, 2.35, 2.72, 2.78], "Ir": [2.56, 2.85]}, "next_atom_beyond_those_A": 2.93, "Voronoi_volume_A3": 16.8, "Bader_charge_e": -1.61}, "top_over_its_two_ends_eV": {"r²SCAN": [1.27, 2.85]}, "top_over_the_lowest_form_eV": {"r²SCAN": 2.85}}], "lowest_route_along_[1-10]": {"hops_in_a_repeat": 2, "repeat_A": {"[1-10]": 2.12, "[11-2]": 3.66}, "highest_hop": 1, "migration_barrier_eV": {"r²SCAN": 2.85, "PBEsol": 2.82, "RPBE": 2.54}}, "lowest_route_along_[11-2]": {"hops_in_a_repeat": 2, "repeat_A": {"[1-10]": 2.12, "[11-2]": 3.66}, "highest_hop": 1, "migration_barrier_eV": {"r²SCAN": 2.85, "PBEsol": 2.82, "RPBE": 2.54}}}], "result": {"along [1-10]": {"migration_barrier_eV": {"r²SCAN": 2.85, "PBEsol": 2.82, "RPBE": 2.54}}, "along [11-2]": {"migration_barrier_eV": {"r²SCAN": 2.85, "PBEsol": 2.82, "RPBE": 2.54}}, "segregation_energy_eV_negative_if_bound": {"r²SCAN": -8.43, "PBEsol": -8.05, "RPBE": -7.34}, "easiest_top_over_the_lowest_state_in_the_perfect_crystal_eV": {"r²SCAN": -5.58, "PBEsol": -5.24, "RPBE": -4.81}, "easiest_direction_less_the_perfect_crystal_eV": {"r²SCAN": 2.19, "PBEsol": 2.2, "RPBE": 1.97}, "with_the_segregation_energy_counted": {"about": "That difference plus the segregation energy is the change in the activation energy of the flux that this defect carries, while it's dilute and in equilibrium with the perfect crystal. A strongly bound one soon fills its sites, and then gains less. Another defect may carry more.", "easiest_direction_less_the_perfect_crystal_eV": {"r²SCAN": -6.23, "PBEsol": -5.85, "RPBE": -5.38}, "agreement": "The methods agree on the sign. In r²SCAN, PBEsol and RPBE that flux has a lower activation energy along the boundary. They span 0.85 eV, or 14% of the largest."}, "log10_rates": {"about": "The common logarithm of (kT/h) exp(−E/kT), per second, with that migration barrier as E. The prefactor is assumed, and entropies and correlation are left out, so it may be off by a few powers of ten. It's for a defect that is already there.", "at_100_C": {"easiest direction": {"r²SCAN": -25.6, "PBEsol": -25.2, "RPBE": -21.4, "spread": 4.2}, "perfect crystal": {"r²SCAN": 4.1, "PBEsol": 4.7, "RPBE": 5.2, "spread": 1.1}}, "at_400_C": {"easiest direction": {"r²SCAN": -8.2, "PBEsol": -8.0, "RPBE": -5.9, "spread": 2.3}, "perfect crystal": {"r²SCAN": 8.3, "PBEsol": 8.6, "RPBE": 8.9, "spread": 0.6}}}}, "structures": {"of": "the Ir interstitial, at the boundary, relaxed in r²SCAN", "cell_A": [[8.4672, 0.0, 0.0], [4.2336, 7.3328, 0.0], [0.0, 0.0, 28.9184]], "boundary_at_z_A": 14.46, "symbols": "Al Al Al Al Al Al Al Al Al Al Al Al Ir Ir Ir Ir Ir Ir Ir Ir Al Al Al Al Al Al Al Al Al Al Al Al Al Al Al Al Al Al Al Al Al Al Al Al Al Al Al Al Al Al Al Al Al Al Al Al Al Al Al Al Al Al Al Al Al Al Al Al Al Al Al Al Ir Ir Ir Ir Ir Ir Ir Ir Ir Ir Ir Ir Ir Ir Ir Ir Ir Ir Ir Ir Ir Ir Ir Ir Ir Ir Ir Ir Ir Ir Ir Ir Ir Ir Ir Ir Ir Ir Ir Ir Ir Ir Ir Ir Ir Ir Ir Ir Ir Ir Ir Ir Ir Ir Ir Ir Ir", "lowest_form_A": [[3.18, 0.61, 0.0], [1.06, 1.83, 1.96], [1.06, 1.83, 26.96], [5.29, 4.28, 0.0], [3.18, 5.5, 1.96], [3.18, 5.5, 26.96], [7.41, 0.61, 0.0], [5.29, 1.83, 1.96], [5.29, 1.83, 26.96], [9.53, 4.28, 0.0], [7.41, 5.5, 1.96], [7.41, 5.5, 26.96], [3.18, 3.06, 1.29], [3.18, 3.06, 27.63], [5.29, 6.72, 1.29], [5.29, 6.72, 27.63], [7.41, 3.06, 1.29], [7.41, 3.06, 27.63], [9.53, 6.72, 1.29], [9.53, 6.72, 27.63], [3.18, 3.06, 3.77], [3.18, 0.61, 5.46], [1.06, 1.84, 7.2], [3.18, 3.06, 8.95], [3.18, 0.63, 10.63], [1.08, 1.85, 12.48], [3.18, 3.06, 14.46], [1.08, 1.85, 16.44], [3.18, 0.63, 18.28], [3.18, 3.06, 19.97], [1.06, 1.84, 21.72], [3.18, 0.61, 23.46], [3.18, 3.06, 25.15], [5.29, 6.72, 3.77], [5.29, 4.28, 5.46], [3.18, 5.5, 7.2], [5.29, 6.73, 8.92], [5.28, 4.27, 10.63], [3.18, 5.48, 12.48], [5.16, 6.81, 14.46], [3.18, 5.48, 16.44], [5.28, 4.27, 18.28], [5.29, 6.73, 20.0], [3.18, 5.5, 21.72], [5.29, 4.28, 23.46], [5.29, 6.72, 25.15], [7.41, 3.06, 3.77], [7.41, 0.61, 5.46], [5.29, 1.84, 7.2], [7.41, 3.05, 8.92], [7.41, 0.61, 10.62], [5.27, 1.85, 12.48], [7.42, 2.9, 14.46], [5.27, 1.85, 16.44], [7.41, 0.61, 18.3], [7.41, 3.05, 20.0], [5.29, 1.84, 21.72], [7.41, 0.61, 23.46], [7.41, 3.06, 25.15], [9.53, 6.72, 3.77], [9.53, 4.28, 5.46], [7.41, 5.5, 7.16], [9.54, 6.73, 8.92], [9.55, 4.27, 10.63], [7.41, 5.5, 12.12], [9.67, 6.8, 14.46], [7.41, 5.5, 16.8], [9.55, 4.27, 18.28], [9.54, 6.73, 20.0], [7.41, 5.5, 21.76], [9.53, 4.28, 23.46], [9.53, 6.72, 25.15], [3.18, 0.61, 2.95], [1.06, 1.83, 4.64], [3.18, 3.06, 6.35], [3.18, 0.61, 8.04], [1.06, 1.84, 9.76], [3.18, 3.06, 11.49], [3.18, 0.6, 13.12], [3.18, 0.6, 15.79], [3.18, 3.06, 17.43], [1.06, 1.84, 19.16], [3.18, 0.61, 20.88], [3.18, 3.06, 22.57], [1.06, 1.83, 24.28], [3.18, 0.61, 25.97], [5.29, 4.28, 2.95], [3.18, 5.5, 4.64], [5.29, 6.72, 6.34], [5.29, 4.28, 8.04], [3.18, 5.5, 9.76], [5.29, 6.73, 11.42], [5.31, 4.29, 13.12], [5.31, 4.29, 15.79], [5.29, 6.73, 17.5], [3.18, 5.5, 19.16], [5.29, 4.28, 20.88], [5.29, 6.72, 22.58], [3.18, 5.5, 24.28], [5.29, 4.28, 25.97], [7.41, 0.61, 2.95], [5.29, 1.83, 4.64], [7.41, 3.05, 6.34], [7.41, 0.61, 8.04], [5.29, 1.84, 9.76], [7.41, 3.05, 11.42], [7.41, 0.61, 13.09], [7.41, 0.61, 15.82], [7.41, 3.05, 17.5], [5.29, 1.84, 19.16], [7.41, 0.61, 20.88], [7.41, 3.05, 22.58], [5.29, 1.83, 24.28], [7.41, 0.61, 25.97], [9.53, 4.28, 2.95], [7.41, 5.5, 4.63], [9.53, 6.72, 6.34], [9.53, 4.28, 8.04], [7.41, 5.5, 9.67], [9.54, 6.73, 11.42], [9.51, 4.29, 13.12], [9.51, 4.29, 15.79], [9.54, 6.73, 17.5], [7.41, 5.5, 19.24], [9.53, 4.28, 20.88], [9.53, 6.72, 22.58], [7.41, 5.5, 24.29], [9.53, 4.28, 25.97], [7.41, 5.5, 14.46]], "top_of_the_easiest_route_A": [[3.18, 0.61, 0.0], [1.06, 1.83, 1.96], [1.06, 1.83, 26.96], [5.29, 4.28, 0.0], [3.18, 5.5, 1.96], [3.18, 5.5, 26.96], [7.41, 0.61, 0.0], [5.29, 1.83, 1.96], [5.29, 1.83, 26.96], [9.53, 4.28, 0.0], [7.41, 5.5, 1.96], [7.41, 5.5, 26.96], [3.18, 3.06, 1.29], [3.18, 3.06, 27.63], [5.29, 6.72, 1.29], [5.29, 6.72, 27.63], [7.41, 3.06, 1.29], [7.41, 3.06, 27.63], [9.53, 6.72, 1.29], [9.53, 6.72, 27.63], [3.18, 3.03, 3.76], [3.18, 0.58, 5.45], [1.07, 1.78, 7.16], [3.2, 2.98, 8.9], [3.21, 0.5, 10.61], [1.06, 1.7, 12.14], [3.32, 3.03, 14.44], [1.04, 1.92, 16.81], [3.18, 0.69, 18.32], [3.17, 3.13, 20.0], [1.05, 1.88, 21.77], [3.17, 0.65, 23.46], [3.17, 3.08, 25.15], [5.3, 6.7, 3.76], [5.3, 4.24, 5.45], [3.18, 5.45, 7.17], [5.3, 6.65, 8.91], [5.32, 4.18, 10.59], [3.12, 5.24, 12.2], [6.02, 6.43, 14.44], [3.14, 5.67, 16.34], [5.26, 4.36, 18.31], [5.28, 6.78, 20.01], [3.16, 5.55, 21.72], [5.28, 4.32, 23.46], [5.29, 6.74, 25.15], [7.41, 3.03, 3.77], [7.42, 0.57, 5.47], [5.31, 1.78, 7.19], [7.42, 2.99, 8.91], [7.44, 0.51, 10.8], [5.41, 1.77, 12.45], [7.31, 3.23, 14.56], [5.23, 1.96, 16.46], [7.39, 0.68, 18.3], [7.39, 3.13, 20.02], [5.28, 1.88, 21.73], [7.4, 0.65, 23.46], [7.4, 3.08, 25.16], [9.53, 6.7, 3.77], [9.53, 4.24, 5.45], [7.42, 5.45, 7.17], [9.55, 6.66, 8.94], [9.54, 4.21, 10.6], [7.52, 5.43, 12.39], [9.5, 6.73, 14.56], [7.45, 5.55, 16.56], [9.51, 4.38, 18.29], [9.52, 6.79, 19.99], [7.4, 5.56, 21.74], [9.52, 4.32, 23.46], [9.52, 6.74, 25.15], [3.18, 0.6, 2.95], [1.06, 1.8, 4.62], [3.18, 3.01, 6.33], [3.19, 0.56, 8.02], [1.07, 1.75, 9.69], [3.29, 0.6, 13.1], [3.16, 0.68, 15.85], [3.16, 3.16, 17.49], [1.04, 1.91, 19.25], [3.16, 0.67, 20.89], [3.17, 3.1, 22.58], [1.05, 1.86, 24.3], [3.17, 0.63, 25.97], [5.3, 4.26, 2.95], [3.18, 5.47, 4.63], [5.3, 6.68, 6.33], [5.3, 4.22, 8.02], [3.19, 5.44, 9.72], [5.34, 6.59, 11.44], [5.37, 4.22, 13.09], [5.25, 4.41, 15.8], [5.28, 6.78, 17.52], [3.16, 5.58, 19.16], [5.28, 4.34, 20.89], [5.28, 6.76, 22.58], [3.17, 5.53, 24.28], [5.29, 4.29, 25.97], [7.41, 0.6, 2.95], [5.3, 1.8, 4.63], [7.42, 3.01, 6.34], [7.42, 0.55, 8.04], [5.33, 1.74, 9.75], [7.44, 2.97, 11.41], [7.97, -0.64, 13.9], [7.3, 0.89, 15.84], [7.37, 3.17, 17.54], [5.28, 1.9, 19.17], [7.4, 0.67, 20.89], [7.4, 3.1, 22.59], [5.29, 1.86, 24.29], [7.4, 0.63, 25.97], [9.53, 4.26, 2.95], [7.42, 5.47, 4.63], [9.53, 6.68, 6.34], [9.54, 4.22, 8.03], [7.43, 5.44, 9.71], [9.58, 6.67, 11.49], [9.54, 4.12, 13.11], [9.52, 4.3, 15.76], [9.52, 6.8, 17.44], [7.41, 5.58, 19.2], [9.52, 4.34, 20.89], [9.52, 6.77, 22.58], [7.4, 5.53, 24.29], [9.52, 4.29, 25.97], [1.01, 1.73, 14.47], [3.21, 2.93, 11.39]]}, "run_times": ["search for forms and paths on the learned potential PET-MAD (129 atoms): 2,400 s on 16 vCPUs (AMD EPYC).", "r²SCAN relaxations of forms, paths and saddles in the DFT code, 12 runs (129 atoms): 198 to 3,271 s each on 8 vCPUs (AMD EPYC, AMD EPYC 9755).", "search for forms and paths on the learned potential PET-MAD, 10 runs (129 atoms): 2 to 2,996 s each on 8 vCPUs (AMD EPYC, Intel Xeon).", "r²SCAN single point, with a search for lower electronic states, in the DFT code, 9 runs (128 to 129 atoms): 322 to 1,640 s each on 16 vCPUs (AMD EPYC, AMD EPYC 9755, AMD EPYC 9R45, Intel Xeon 6975P-C, Intel Xeon Platinum 8259CL).", "PBEsol stresses of the perfect crystal, for its lattice, in the DFT code (2 atoms): 8 s on 16 vCPUs (AMD EPYC).", "PBEsol single point, with a search for lower electronic states, in the DFT code, 3 runs (128 to 129 atoms): 93 to 195 s each on 16 vCPUs (AMD EPYC).", "RPBE stresses of the perfect crystal, for its lattice, in the DFT code (2 atoms): 8 s on 16 vCPUs (AMD EPYC).", "RPBE single point, with a search for lower electronic states, in the DFT code, 3 runs (128 to 129 atoms): 83 to 297 s each on 16 vCPUs (AMD EPYC, Intel Xeon).", "r²SCAN single point, with a search for lower electronic states, in the DFT code, 3 runs (128 to 129 atoms): 42 to 44 s each on one H200.", "PBEsol single point, with a search for lower electronic states, in the DFT code, 3 runs (128 to 129 atoms): 16 to 20 s each on one H200.", "RPBE single point, with a search for lower electronic states, in the DFT code, 3 runs (128 to 129 atoms): 17 to 19 s each on one H200.", "r²SCAN relaxation (129 atoms): 215 s on 8 vCPUs (Intel Xeon).", "r²SCAN single point, with a search for lower electronic states, in the DFT code, 3 runs (129 to 433 atoms): 47 to 111 s each on one H100.", "r²SCAN relaxation (433 atoms): 25 s on one H100."]}